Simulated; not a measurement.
{"material": "amorphous Si₈₄Ti₁₀Sc₆ oxynitride with 10% N", "family": "silicate, aluminate and oxynitride glasses", "design": {"Al": 0, "Mg": 0, "Sr": 0, "La": 0, "Y": 0, "Sc": 6, "Ta": 0, "Ti": 10, "nitrogen": 10}, "nominal_atomic_percent": {"Si": 29.2, "Ti": 3.48, "Sc": 2.09, "O": 58.71, "N": 6.52}, "method": "One small cell of this glass, which a learned potential quenched from the melt. r²SCAN in the DFT code relaxed the atoms without spin, in a cell whose volume the potential had set, and HSE06 was run on the result. A gap lies between a cell's highest filled and lowest empty levels at Γ, so tail and defect states count. The formation energy is from the elements' crystals and O₂ and N₂ molecules, with no correction. The quench is many orders of magnitude faster than any real melt's, and the glass has no hydrogen or pores, so a deposited film may be denser or lighter. This composition may crystallise, unmix or lose nitrogen when it is really melted.", "check_against_measurements": "None of these values has been checked against measurements.", "atoms_in_the_cell": {"N": 5, "O": 47, "Sc": 3, "Si": 23, "Ti": 2}, "shows_crystalline_order": false, "formation_energy_ev_per_atom": -2.768, "r2scan_gap_ev": 2.898, "hse06_gap_ev": 4.022, "relaxation": {"converged": true, "steps": 9, "energy_change_ev": -0.17, "largest_force_left_ev_per_angstrom": 0.04}, "structure_from_the_learned_potential": {"cubic_cell_side_angstrom": 10.489, "positions_angstrom": {"N": [[3.946, 3.032, 6.759], [8.67, 3.309, 5.775], [2.901, 3.355, 4.35], [0.095, 0.868, 10.324], [3.857, 5.721, 5.018]], "O": [[6.105, 7.522, 5.36], [2.872, 0.963, 0.008], [3.04, 4.954, 1.246], [8.883, 4.217, 10.343], [7.836, 0.284, 10.404], [4.247, 5.13, 9.504], [5.266, 0.053, 0.356], [1.646, 9.107, 10.334], [4.898, 1.735, 8.891], [7.162, 1.816, 4.059], [2.379, 4.95, 7.675], [8.529, 6.342, 1.643], [2.442, 0.634, 5.486], [1.889, 2.488, 8.707], [8.18, 8.246, 6.89], [0.709, 7.09, 3.708], [0.737, 5.353, 10.195], [8.94, 6.666, 9.62], [0.711, 1.713, 3.935], [0.957, 10.265, 2.056], [3.636, 8.517, 5.647], [0.715, 4.919, 2.389], [2.267, 9.554, 7.678], [9.714, 8.679, 0.815], [2.513, 7.202, 8.884], [0.04, 8.453, 8.554], [4.537, 2.828, 0.626], [7.147, 8.361, 0.454], [0.098, 9.643, 4.361], [8.754, 7.568, 4.43], [6.734, 10.182, 2.362], [7.978, 4.338, 3.328], [5.877, 4.935, 1.092], [1.339, 3.017, 0.708], [9.982, 4.763, 7.841], [1.113, 2.972, 6.341], [7.703, 2.609, 1.241], [0.159, 7.953, 6.194], [4.548, 6.654, 7.381], [4.499, 0.207, 6.87], [6.452, 1.833, 6.765], [9.583, 10.405, 6.973], [5.868, 3.86, 4.898], [7.492, 9.823, 4.811], [8.665, 2.22, 8.643], [0.151, 5.037, 5.119], [9.075, 0.588, 2.892]], "Sc": [[1.993, 5.319, 4.068], [9.566, 5.744, 3.352], [8.345, 1.49, 6.878]], "Si": [[4.259, 4.013, 5.226], [3.178, 9.927, 6.379], [4.972, 1.711, 7.295], [1.655, 8.564, 8.822], [10.385, 8.093, 4.631], [7.594, 0.372, 3.525], [4.434, 4.452, 0.496], [4.43, 1.365, 10.372], [0.123, 0.342, 3.294], [1.44, 4.589, 0.98], [7.412, 3.351, 4.589], [7.53, 8.288, 5.39], [9.704, 8.839, 7.221], [6.743, 9.945, 0.744], [2.399, 3.351, 7.458], [0.394, 9.821, 0.587], [10.049, 4.108, 6.312], [3.444, 5.996, 8.373], [8.582, 7.542, 0.485], [1.522, 1.795, 10.152], [1.928, 2.104, 4.932], [4.534, 7.103, 5.795], [9.763, 5.25, 9.422]], "Ti": [[7.618, 4.376, 1.343], [8.814, 1.827, 10.321]]}}, "structure_relaxed_by_dft": {"cubic_cell_side_angstrom": 10.489, "positions_angstrom": {"N": [[3.941, 3.011, 6.744], [8.677, 3.282, 5.775], [2.901, 3.368, 4.349], [0.104, 0.879, 10.293], [3.872, 5.724, 5.037]], "O": [[6.1, 7.541, 5.387], [2.885, 0.949, 10.457], [3.035, 4.968, 1.27], [8.95, 4.13, 10.397], [7.852, 0.326, 10.398], [4.181, 5.103, 9.491], [5.291, 0.075, 0.362], [1.661, 9.1, 10.337], [4.938, 1.764, 8.901], [7.15, 1.809, 4.043], [2.38, 4.962, 7.619], [8.559, 6.387, 1.648], [2.435, 0.626, 5.501], [1.897, 2.542, 8.729], [8.189, 8.291, 6.896], [0.689, 7.086, 3.697], [0.749, 5.314, 10.202], [8.946, 6.62, 9.63], [0.743, 1.71, 3.932], [0.955, 10.268, 2.043], [3.621, 8.516, 5.661], [0.701, 4.898, 2.396], [2.245, 9.55, 7.684], [9.706, 8.714, 0.781], [2.456, 7.186, 8.865], [0.006, 8.489, 8.573], [4.492, 2.834, 0.629], [7.161, 8.381, 0.4], [0.121, 9.64, 4.368], [8.762, 7.578, 4.448], [6.781, 10.149, 2.345], [7.985, 4.312, 3.317], [5.856, 4.952, 1.051], [1.369, 2.992, 0.741], [9.969, 4.726, 7.859], [1.107, 2.967, 6.348], [7.529, 2.619, 1.176], [0.185, 7.971, 6.207], [4.535, 6.677, 7.402], [4.483, 0.192, 6.917], [6.45, 1.788, 6.755], [9.613, 10.44, 6.955], [5.881, 3.856, 4.905], [7.497, 9.826, 4.815], [8.673, 2.24, 8.624], [0.146, 5.051, 5.148], [9.093, 0.6, 2.922]], "Sc": [[1.995, 5.312, 4.1], [9.562, 5.768, 3.3], [8.333, 1.47, 6.883]], "Si": [[4.264, 4.019, 5.231], [3.172, 9.924, 6.401], [4.974, 1.702, 7.296], [1.625, 8.564, 8.82], [10.393, 8.093, 4.643], [7.605, 0.358, 3.526], [4.408, 4.452, 0.487], [4.44, 1.378, 10.367], [0.146, 0.342, 3.301], [1.45, 4.573, 0.997], [7.42, 3.333, 4.588], [7.535, 8.293, 5.403], [9.719, 8.877, 7.206], [6.762, 9.958, 0.728], [2.408, 3.357, 7.454], [0.404, 9.839, 0.565], [10.051, 4.091, 6.314], [3.416, 5.998, 8.364], [8.593, 7.551, 0.469], [1.54, 1.796, 10.151], [1.944, 2.099, 4.947], [4.53, 7.111, 5.813], [9.768, 5.203, 9.453]], "Ti": [[7.566, 4.322, 1.349], [8.82, 1.854, 10.285]]}}, "run_times": ["a learned potential's quench at 7 K/ps in LAMMPS, 4 melts to a run, 4 runs (400 atoms): 3,967 to 5,258 s each on 4 vCPUs (AMD EPYC).", "a learned potential's quench of 6 small cells in LAMMPS (78 atoms): 327 s on 4 vCPUs (AMD EPYC).", "r²SCAN relaxation, 6 runs (78 to 83 atoms): 53 to 210 s each on 16 vCPUs (AMD EPYC, Intel Xeon).", "r²SCAN single point, 6 runs (78 to 83 atoms): 10 to 21 s each on 16 vCPUs (AMD EPYC, Intel Xeon).", "HSE06 single point, 6 runs (78 to 83 atoms): 20 to 40 s each on 16 vCPUs (AMD EPYC, Intel Xeon)."]}